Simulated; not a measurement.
{"reaction": "NiCl2 + N2H4 → Ni(NH2NH)Cl + HCl", "what": "Protolysis in the gas: the NH2NH of N2H4 takes the place of Cl on Ni, and that leaves with its H.", "about": "One reaction of two uncharged molecules in the gas. The first is a precursor for atomic layer or chemical vapour deposition, a fragment of one or the product of its earlier exchanges, and the other a co-reactant, etchant, by-product or radical that it may meet. Such reactions run where doses overlap, and are only analogues of those on a surface. The reaction was listed by rule, so the same pair may react faster in another way, and its molecules may never have been made. Each is taken as a monomer, though some, such as BH3 and many of Al's, dimerise. Formulas show which atoms are joined, and no multiple bonds.", "method": {"program": "PySCF 2.15.1, in Gaussian basis sets with density fitting. Elements beyond Kr have scalar-relativistic core potentials, and lighter ones no relativity.", "search": "The learned potential OrbMol-v2 searched each molecule's shapes, conformers and spins. It sought the path from random guesses with the bonds half made, and by drawing the free molecules together, and followed each saddle down on both sides. Isomers of one complex are taken to interconvert freely.", "structures": "The lowest few forms of each molecule and the lowest path's saddles were relaxed in ωB97X-D3(BJ), in def2-TZVP with def2-SVP on C and H. So were that path's intermediates, and the reactants' complex and the deepest one where the potential binds them by over 34 kJ/mol, in one whole spin. That functional also gave the harmonic vibrations (by finite differences), the dipoles, the Mayer bond orders and the Hirshfeld charges, whose free atoms are spherical, spin-restricted Hartree–Fock ones.", "energies": "Single points on those structures in def2-TZVPD, with no counterpoise correction. ωB97M-V is the main method, and each molecule has the spin that is lowest in it. Open shells are unrestricted, and so is a singlet saddle, pair's complex or molecule with a partly filled d shell, where ωB97X-D3(BJ) finds that lower. Those states were tested for stability only in that functional, from which the others start. The d⁰ molecules of Cr, Ru and Os were tested too, unless a doubt says otherwise, but are taken as open shells only where all four functionals prefer that by 8 kJ/mol or more, since exact exchange favours it. Other singlet molecules are restricted and untested. r²SCAN has no exact exchange, and usually puts barriers too low. Spin–orbit coupling is left out, but for the levels of free O, OH and halogen atoms, which are from separate first-order PBE0 runs in our DFT code.", "CCSD(T)": "On restricted Hartree–Fock orbitals with a frozen core, in def2-TZVPP, plus MP2's change on going to def2-QZVPP. It isn't extrapolated to a complete basis. Transition metals' outer s and p shells, and the d shells of Ga to Br and In to I, are correlated in these valence bases with no counterpoise correction, which overbinds their saddles and complexes (by up to 26 kJ/mol, or 39%, in a few tests in MP2).", "thermal_terms": "Ideal gases at 1 bar, of rigid rotors with unscaled harmonic vibrations, each in one conformer. The entropy of modes under about 100 cm⁻¹ is damped by Grimme's formula. All the methods share these terms.", "rates": "Transition-state theory from the free reactants over each saddle, with Eckart's tunnelling. That is in series with their meeting, as hard spheres 5 Å across, and with the products' parting, by detailed balance with such a meeting (or for a single product, with its falling apart at kT/h). They're forward rates, in the limit of high pressure, with any complex in a steady state. An error of 10 kJ/mol changes one eightfold at 300 °C. The shared entropies' error can be tenfold too, and isn't in the spread."}, "known_errors": ["Against measurements on small molecules, ωB97M-V missed three of our five marks. Its reaction enthalpies are off by 7 kJ/mol on average (8%) in 27 cases with no transition metal, which passed, and by 20 (24%) in 14 with one, which missed. Its 16 rates of abstraction are off threefold on average, which passed. Its 12 other rates are off twentyfold, and their changes between like cases by 106%, which missed. The worst are its only two of transition metals: Ti(NMe2)4 with NH3 is ten million times too slow, for no known reason, and Fe(CO)4 with H2, which changes spin, 20,000 times too fast. Its 20 activation energies are off by 7 kJ/mol (42%), which missed. In that order CCSD(T), which lacks that Ti case, is off by 6%, 16%, elevenfold, eightfold and 21%. Four more cases have no calculated rate. Nearly all the rates are of silanes and germanes, and none is of Mo, W, Ru, Rh or Ir, nor of an exchange between centres, a silylation, an addition to an oxo or a transfer of O.", "In 47 random cases with a rate, most of them small, a separate search from other random starts gave one over ten times higher in 1 (2%), by 300,000 times, and over ten times lower in 2.", "DFT refines only the potential's lowest saddle for a stage, unless that fails. "], "molecules": {"NiCl2": {"spin": "triplet", "reacting_bonds": ["Ni–Cl 2.07 Å, order 1.15"], "charges_e": ["Ni +0.41"], "dipole_D": 0.01, "symmetry_number": 2}, "N2H4": {"spin": "singlet", "reacting_bonds": ["H–N 1.02 Å, order 0.99"], "dipole_D": 2.04, "symmetry_number": 2}, "Ni(NH2NH)Cl": {"spin": "triplet", "other_spins_over_it_kJ_mol": {"singlet": {"ωB97M-V": 6.3, "PW6B95-D3(BJ)": 3.4, "PBE0-D3(BJ)": 7.5, "r²SCAN-D4": -6.2}}, "reacting_bonds": ["Ni–N 1.78 Å, order 0.90; summed over that group's 2 donor atoms, 1.27"], "charges_e": ["Ni +0.31"], "dipole_D": 5.96, "symmetry_number": 1}, "HCl": {"spin": "singlet", "reacting_bonds": ["H–Cl 1.28 Å, order 0.99"], "dipole_D": 1.26, "symmetry_number": 1}}, "reaction_enthalpy_at_298_K_kJ_mol": {"ωB97M-V": 49.9, "PW6B95-D3(BJ)": 48.5, "PBE0-D3(BJ)": 48.7, "r²SCAN-D4": 39.3, "CCSD(T)": 42.5, "range": "10.6 kJ/mol, 23% of their mean size", "signs": "agree"}, "of_which_zero_point_kJ_mol": -15.1, "reaction_entropy_at_298_K_J_mol_K": 9.2, "ωB97M-V_reaction_free_energy_at_1_bar_kJ_mol": {"100 °C": 46.4, "200 °C": 45.0, "300 °C": 43.4, "400 °C": 41.7}, "paths": [{"whole_spin": "triplet", "tries": 80, "path": "The lowest found. A lower one may exist.", "stages": [{"no_barrier": "On the potential the free products can fall together into the reactants' complex with no barrier. ωB97X-D3(BJ) single points at 20 places on that approach, from +0 to -190 kJ/mol over those molecules in their lowest spins, show none over 4 kJ/mol, though one between two of them wouldn't show, and that functional and basis tend to bind more than ωB97M-V does."}], "lowest_complexes_found": [{"what": "the reactants' complex", "enthalpy_over_the_free_reactants_at_298_K_kJ_mol": {"ωB97M-V": -132.1, "PW6B95-D3(BJ)": -125.4, "PBE0-D3(BJ)": -132.7, "r²SCAN-D4": -132.3, "range": "7.3 kJ/mol, 6% of their mean size", "signs": "agree"}, "entropy_at_298_K_J_mol_K": -130.4, "parting": ["Ni–Cl 2.14 Å, order 0.93", "H–N 1.02 Å, order 0.97"], "forming": ["Ni–N 2.04 Å, order 0.50", "H–Cl 2.54 Å, order 0.06"], "charge_on_the_first_reactants_atoms_e": -0.26, "spin_on_them": 1.91}]}], "rates": {"no_saddle": "The methods enter only by the reaction's free energy, so their agreement says nothing of the rate's error.", "°C": [100, 200, 300, 400], "log10_rate_constant_cm3_per_molecule_and_s": {"ωB97M-V": [-15.9, -14.3, -13.2, -12.5], "PW6B95-D3(BJ)": [-15.7, -14.1, -13.1, -12.4], "PBE0-D3(BJ)": [-15.7, -14.2, -13.1, -12.4], "r²SCAN-D4": [-14.4, -13.1, -12.3, -11.7], "CCSD(T)": [-14.8, -13.5, -12.6, -11.9], "range": [1.5, 1.2, 0.9, 0.8]}, "ωB97M-V_log10_chance_per_collision": [-6.5, -5.0, -4.0, -3.3], "ωB97M-V_limited_at_300_°C_by": "the products' parting, so this is only a ceiling, and the need to line up can make the real rate far lower"}, "doubts": ["Some of these results are doubtful; see the notes after them."], "notes_on_the_results": {"doubts": ["CCSD(T) is unsure for Ni(NH2NH)Cl, whose T1 diagnostic is 0.050.", "Ni(NH2NH)Cl is lower as a singlet in r²SCAN-D4 (6 kJ/mol), but every method's values are for the triplet.", "At 100 °C and 1 bar a complex's free energy in ωB97M-V is 83 kJ/mol under both the free reactants' and the products'. So once collisions have cooled it the pair can be held there, and the products may come far more slowly than this rate, which counts only free reactants."]}, "run_times": ["search over shapes, conformers and spins, with the learned potential OrbMol-v2, 4 runs (2 to 7 atoms): 10 to 35 s each on 4 vCPUs (AMD EPYC, Intel Xeon).", "ωB97X-D3(BJ) relaxations and vibrations, and single points in four functionals, in PySCF, 2 runs (3 to 7 atoms): 596 to 909 s each on 16 vCPUs (AMD EPYC).", "ωB97X-D3(BJ) relaxations and vibrations, and single points in four functionals, in PySCF, 2 runs (2 to 6 atoms): 8 to 35 s each on 4 vCPUs (AMD EPYC).", "search for a reaction's path, with the learned potential OrbMol-v2 (9 atoms): 178 s on 16 vCPUs (AMD EPYC).", "ωB97X-D3(BJ) single points along a path, in PySCF (9 atoms): 1,145 s on 8 vCPUs (AMD EPYC).", "ωB97X-D3(BJ) relaxation of a complex, its vibrations, and single points in four functionals, in PySCF (9 atoms): 917 s on 8 vCPUs (Intel Xeon).", "CCSD(T) in a triple-zeta basis, and MP2 in that and a quadruple-zeta one, in PySCF, 2 runs (3 to 7 atoms): 410 to 2,973 s each on 8 vCPUs (AMD EPYC).", "CCSD(T) in a triple-zeta basis, and MP2 in that and a quadruple-zeta one, in PySCF, 2 runs (2 to 6 atoms): 4 to 22 s each on 4 vCPUs (AMD EPYC)."]}